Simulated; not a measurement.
{"material": "P2₁/m Zn₃Mo₂O₉(001) on P6₃/m Si₃N₄(10-10)", "family": "junctions of semiconductors and insulators", "design": {"substrate": "Si3N4", "film": "Zn3Mo2O9", "fit": 1}, "method": "One abrupt interface between two stoichiometric slabs in vacuum, at 0 K, with the film strained to the substrate. Indices are on the axes of each space group's standard setting. Each crystal was relaxed beforehand in r²SCAN+rVV10 in VASP. The learned potential PET-MAD ranked its faces and endings, and with D3 chose the arrangement, and but for magnetic metals and some other magnets set the film's thinning and inner displacements and each slab's far face, which DFT holds as they are. r²SCAN+rVV10 in our DFT code (PAW, 480 eV, dipole correction) relaxed up to 6 Å on each side of the interface, and the same atoms of each slab alone, for up to three pairs of endings. The values are those of the pair with the highest work of separation less the cost of its two cuts, which is the potential's less what the bare slabs gain in DFT. Band edges are those of the unstrained bulk crystals in HSE06, plus any spin–orbit shift from r²SCAN in VASP, lined up by the atoms' potentials in each slab's middle, and followed to the interface along any field there.", "check_against_measurements": {"summary": "The valence offsets were compared with published measurements on 103 pairs, whatever face was measured, and the conduction offsets on 40, many of them derived from measured gaps. They were 0.91 and 0.93 eV off (root mean square). Half of the valence offsets were within 0.38 eV, but 19 missed by over 1 eV, and the worst by 3.9 eV. Sorted afterwards, those with a face that is said to be made neutral by a partly filled plane, or with a warning of a field, did no better than predicting no change, and those with a gap of over 6 eV were about 1.2 eV off. The work and the dipole are unchecked. About a fifth of the library was added after this comparison: most of its magnets, ordered alloys and semimetals, every crystal of over 24 atoms, and those with Pr, Nd or a noble gas.", "properties": {"valence offset": {"bar": "missed, with a mean error in a change of 0.92 eV, against a bar of 0.35 and 1.76 for predicting no change", "least_change_taken_as_resolved": "0.95 eV"}, "conduction offset": {"bar": "missed, with a mean error in a change of 0.70 eV, against a bar of 0.35 and 1.42 for predicting no change", "least_change_taken_as_resolved": "0.95 eV"}}}, "warnings": ["Only those faces of Zn₃Mo₂O₉ that have small cells were tried, so it may have one of lower energy.", "Nothing tests how far the two crystals would react in time, or whether this interface could be grown. Other faces, endings or oxygen contents can give very different values."], "caution": "Some of these results are doubtful; see the notes after them.", "substrate": {"formula": "Si3N4", "space_group": "P6_3/m", "lattice_lengths_A": [7.597, 7.597, 2.903], "face": "(10-10)", "cells_in_the_ending": 1, "outer_planes_before_relaxing": "Si, N₃ at 0.6 Å, Si at 1.1 Å, Si at 1.5 Å", "on_the_relaxed_bare_face": "each element's outermost atom lies at a depth of 0.0 Å for N and 0.1 Å for Si", "hse06_gap_eV": 5.79, "r2scan_rvv10_gap_without_spin_orbit_coupling_eV": 4.97, "spin_orbit_coupling_included": false, "bare_ionisation_energy_eV": 7.69, "bare_electron_affinity_eV": 1.89}, "film": {"formula": "Zn3Mo2O9", "space_group": "P2_1/m", "lattice_lengths_A": [7.721, 7.091, 8.348], "face": "(001)", "cells_in_the_ending": 1, "outer_planes_before_relaxing": "O, Zn₂O₄ at 0.4 Å, Mo₂O at 0.9 Å, O₂ at 2.4 Å", "on_the_relaxed_bare_face": "each element's outermost atom lies at a depth of 0.0 Å for O, 0.6 Å for Zn and 0.8 Å for Mo", "note": "The lattice lengths are the unstrained crystal's, and the bare levels the strained film's.", "hse06_gap_eV": 4.4, "r2scan_rvv10_gap_without_spin_orbit_coupling_eV": 3.17, "spin_orbit_coupling_included": true, "bare_ionisation_energy_eV": 7.82, "bare_electron_affinity_eV": 3.42}, "fit": "2 cells of Zn₃Mo₂O₉(001) on 5 of Si₃N₄(10-10), with [100] along [1-210], in 110.3 Å² and 378 atoms; the film is strained by +2.3% and −1.6% in the plane and −0.4% along its normal", "values": {"valence_offset_eV": -1.04, "conduction_offset_eV": -2.42, "work_of_separation_J_per_m2": 2.52, "shortest_distance_across_A": 1.64, "interface_dipole_eV": -0.9, "alignment": "staggered (type II), with the lower conduction edge in Zn₃Mo₂O₉ and the higher valence edge in Si₃N₄"}, "standard_errors": {}, "definitions": {"valence_offset_eV": "The film's valence edge less the substrate's.", "conduction_offset_eV": "The film's conduction edge less the substrate's.", "work_of_separation_J_per_m2": "The energy to part the interface into two relaxed slabs, with the film still strained.", "shortest_distance_across_A": "The shortest distance between an atom of the substrate and one of the film.", "interface_dipole_eV": "How far joining raises the film's levels against the substrate's, from where a common vacuum level puts them."}, "search": ["the learned potential PET-MAD, with D3's dispersion, relaxed 48 placings of 3 pairs of endings, and has a work of separation of 2.30 J/m² for this one", "Si₃N₄ ends, before relaxing and in one cell of its face, in Si, N₃ at 0.6 Å, Si at 1.1 Å, Si at 1.5 Å", "Zn₃Mo₂O₉ ends, before relaxing and in one cell of its face, in O, Zn₂O₄ at 0.4 Å, Mo₂O at 0.9 Å, O₂ at 2.4 Å"], "other_endings": ["in the same DFT with Zn₃Mo₂O₉ ending in Zn₂O₂, O at 1.2 Å, Zn₂O₄ at 1.6 Å, Mo₂O at 2.1 Å, which ranks 0.44 J/m² behind: valence offset −1.55 eV, conduction offset −2.94 eV, dipole −1.94 eV and work of separation 2.11 J/m², with a bare ionisation energy of 7.30 eV for Zn₃Mo₂O₉ and O–Si nearest across (its joined cell's furthest atom, of O, moved 1.57 Å; less sure, for a field in a slab, states deep in a bare slab's gap, a rearranged joined cell and the start of a reaction or of mixing)", "in the same DFT with Zn₃Mo₂O₉ ending in O₂, Mo₂O at 1.9 Å, Zn₂O₄ at 2.4 Å, O at 2.8 Å (the cut goes through a plane of O₃, and leaves it partly filled, with O₂), which ranks 1.84 J/m² behind: valence offset −0.55 eV, conduction offset −1.94 eV, dipole +0.68 eV and work of separation 0.65 J/m², with a bare ionisation energy of 8.91 eV for Zn₃Mo₂O₉ and O–Si nearest across (its joined cell's furthest atom, of Si, moved 1.03 Å; less sure, for states deep in a bare slab's gap)"], "bonding": "shortest distance across 1.64 Å (O–Si, the film's atom first); contacts within 1.17 times their covalent radii and 0.7 Å of both atoms' shortest: O–Si 4.5 per nm² at 1.64–1.68 Å, Zn–N 6.3 per nm² at 1.89–2.18 Å", "structure": {"cell_A": [[0.0, 7.597, 0.0], [-14.514, 0.0, 0.0], [0.0, 0.0, 53.76]], "symbols": "Si N N N Si Si N N Si Si N N N Si Si N N N Si Si N N Si Si N N N Si Si N N N Si Si N N Si Si N N N Si Si N N N Si Si N N Si Si N N N Si Si N N N Si Si N N Si Si N N N Si Si N N N Si Si N N Si Si N N N Si Si N N N Si Si N N Si Si N N N Si Si N N N Si Si N N Si Si N N N Si Si N N N Si Si N N Si Si N N N Si Si N N N Si Si N N Si Si N N N Si Si N N N Si Si N N Si Si N N N Si Si N N N Si Si N N Si Si N N N Si Si N N N Si Si N N Si Si N N N Si Si N N N Si Si N N Si Si N N N Si Si N N N Si Si N N Si Si N N N Si O Zn Zn O O O O Zn O O Zn O Mo Mo O O O O Mo Mo O Zn O O Zn O O O O Zn Zn O O O O Zn O O Zn O Mo Mo O O O O Mo Mo O Zn O O Zn O O O O Zn Zn O O O O Zn O O Zn O Mo Mo O O O O Mo Mo O Zn O O Zn O O O O Zn Zn O O O O Zn O O Zn O Mo Mo O O O O Mo Mo O Zn O O Zn O O O O Zn Zn O O O O Zn O O Zn O Mo Mo O O O O Mo Mo O Zn O O Zn O O O O Zn Zn O O O O Zn O O Zn O Mo Mo O O O O Mo Mo O Zn O O Zn O O O", "substrate_atoms": 210, "positions_from_the_learned_potential_A": [[-10.89, 7.37, 7.01], [-9.43, 3.79, 6.83], [-9.44, 6.57, 6.95], [-10.89, 1.39, 7.13], [-9.43, 2.33, 7.54], [-9.43, 5.01, 7.9], [-10.88, 5.27, 8.86], [-9.43, 2.35, 9.29], [-10.88, 2.41, 10.24], [-10.89, 5.4, 10.6], [-9.44, 6.23, 11.04], [-10.89, 1.01, 11.25], [-10.89, 3.8, 11.26], [-9.43, 0.22, 11.75], [-10.89, 3.58, 12.98], [-9.43, 7.6, 13.46], [-9.43, 2.78, 13.48], [-10.89, 5.17, 13.68], [-9.43, 6.0, 14.13], [-9.43, 1.38, 14.5], [-10.89, 1.41, 15.45], [-9.43, 6.19, 15.86], [-10.89, 6.22, 16.8], [-10.89, 1.59, 17.18], [-9.43, 2.43, 17.63], [-10.89, 4.82, 17.83], [-10.89, 0.0, 17.85], [-9.43, 4.01, 18.33], [-10.89, 7.38, 19.56], [-9.44, 3.79, 20.03], [-9.43, 6.58, 20.05], [-10.88, 1.37, 20.24], [-9.42, 2.2, 20.7], [-9.44, 5.17, 21.07], [-10.89, 5.23, 21.99], [-9.41, 2.37, 22.41], [-10.87, 2.42, 23.34], [-10.91, 5.26, 23.72], [-9.44, 6.09, 24.19], [-10.84, 0.91, 24.23], [-10.92, 3.72, 24.38], [-9.41, 0.11, 24.71], [-7.98, 7.37, 7.01], [-6.53, 3.79, 6.83], [-6.53, 6.57, 6.95], [-7.98, 1.39, 7.13], [-6.53, 2.33, 7.54], [-6.53, 5.01, 7.9], [-7.98, 5.27, 8.86], [-6.53, 2.35, 9.29], [-7.98, 2.41, 10.24], [-7.98, 5.4, 10.6], [-6.53, 6.23, 11.04], [-7.98, 1.01, 11.25], [-7.98, 3.8, 11.26], [-6.53, 0.22, 11.75], [-7.98, 3.58, 12.98], [-6.53, 7.6, 13.46], [-6.53, 2.78, 13.48], [-7.98, 5.17, 13.68], [-6.53, 6.0, 14.13], [-6.53, 1.38, 14.5], [-7.98, 1.41, 15.45], [-6.53, 6.19, 15.86], [-7.98, 6.22, 16.8], [-7.98, 1.59, 17.18], [-6.53, 2.43, 17.63], [-7.98, 4.82, 17.83], [-7.98, 0.0, 17.85], [-6.53, 4.01, 18.33], [-7.98, 7.38, 19.56], [-6.53, 3.79, 20.03], [-6.53, 6.57, 20.06], [-7.97, 1.37, 20.24], [-6.53, 2.21, 20.71], [-6.52, 5.17, 21.08], [-7.99, 5.18, 22.01], [-6.54, 2.41, 22.43], [-7.98, 2.41, 23.39], [-7.99, 5.27, 23.74], [-6.54, 6.11, 24.16], [-7.95, 0.92, 24.32], [-8.05, 3.73, 24.53], [-6.49, 0.11, 24.74], [-5.08, 7.37, 7.01], [-3.63, 3.79, 6.83], [-3.63, 6.57, 6.95], [-5.08, 1.39, 7.13], [-3.63, 2.33, 7.54], [-3.63, 5.01, 7.9], [-5.08, 5.27, 8.86], [-3.63, 2.35, 9.29], [-5.08, 2.41, 10.24], [-5.08, 5.4, 10.6], [-3.63, 6.23, 11.04], [-5.08, 1.01, 11.25], [-5.08, 3.8, 11.26], [-3.63, 0.22, 11.75], [-5.08, 3.58, 12.98], [-3.63, 7.6, 13.46], [-3.63, 2.78, 13.48], [-5.08, 5.17, 13.68], [-3.63, 6.0, 14.13], [-3.63, 1.38, 14.5], [-5.08, 1.41, 15.45], [-3.63, 6.19, 15.86], [-5.08, 6.22, 16.8], [-5.08, 1.59, 17.18], [-3.63, 2.43, 17.63], [-5.08, 4.82, 17.83], [-5.08, 0.0, 17.85], [-3.63, 4.01, 18.33], [-5.08, 7.38, 19.56], [-3.62, 3.8, 20.03], [-3.62, 6.57, 20.06], [-5.07, 1.37, 20.28], [-3.62, 2.21, 20.73], [-3.62, 5.17, 21.08], [-5.07, 5.2, 22.01], [-3.61, 2.46, 22.44], [-5.08, 2.45, 23.37], [-5.07, 5.27, 23.75], [-3.64, 6.18, 24.19], [-5.08, 0.95, 24.26], [-5.12, 3.74, 24.45], [-3.61, 0.2, 24.69], [-2.18, 7.37, 7.01], [-0.72, 3.79, 6.83], [-0.73, 6.57, 6.95], [-2.18, 1.39, 7.13], [-0.73, 2.33, 7.54], [-0.73, 5.01, 7.9], [-2.18, 5.27, 8.86], [-0.73, 2.35, 9.29], [-2.18, 2.41, 10.24], [-2.18, 5.4, 10.6], [-0.73, 6.23, 11.04], [-2.18, 1.01, 11.25], [-2.18, 3.8, 11.26], [-0.73, 0.22, 11.75], [-2.18, 3.58, 12.98], [-0.73, 7.6, 13.46], [-0.73, 2.78, 13.48], [-2.18, 5.17, 13.68], [-0.73, 6.0, 14.13], [-0.73, 1.38, 14.5], [-2.18, 1.41, 15.45], [-0.73, 6.19, 15.86], [-2.18, 6.22, 16.8], [-2.18, 1.59, 17.18], [-0.73, 2.43, 17.63], [-2.18, 4.82, 17.83], [-2.18, 0.0, 17.85], [-0.73, 4.01, 18.33], [-2.18, 7.38, 19.56], [-0.73, 3.8, 20.04], [-0.72, 6.57, 20.07], [-2.18, 1.37, 20.27], [-0.73, 2.22, 20.72], [-0.72, 5.17, 21.1], [-2.17, 5.2, 22.06], [-0.73, 2.47, 22.43], [-2.17, 2.51, 23.43], [-2.18, 5.31, 23.8], [-0.72, 6.15, 24.28], [-2.15, 0.96, 24.22], [-2.19, 3.79, 24.57], [-0.69, 0.2, 24.68], [-13.79, 7.37, 7.01], [-12.33, 3.79, 6.83], [-12.34, 6.57, 6.95], [-13.79, 1.39, 7.13], [-12.34, 2.33, 7.54], [-12.34, 5.01, 7.9], [-13.79, 5.27, 8.86], [-12.34, 2.35, 9.29], [-13.79, 2.41, 10.24], [-13.79, 5.4, 10.6], [-12.34, 6.23, 11.04], [-13.79, 1.01, 11.25], [-13.79, 3.8, 11.26], [-12.34, 0.22, 11.75], [-13.79, 3.58, 12.98], [-12.34, 7.6, 13.46], [-12.34, 2.78, 13.48], [-13.79, 5.17, 13.68], [-12.34, 6.0, 14.13], [-12.34, 1.38, 14.5], [-13.79, 1.41, 15.45], [-12.34, 6.19, 15.86], [-13.79, 6.22, 16.8], [-13.79, 1.59, 17.18], [-12.34, 2.43, 17.63], [-13.79, 4.82, 17.83], [-13.79, 0.0, 17.85], [-12.34, 4.01, 18.33], [-13.79, 7.38, 19.56], [-12.35, 3.8, 20.03], [-12.34, 6.58, 20.06], [-13.8, 1.37, 20.26], [-12.34, 2.21, 20.68], [-12.35, 5.17, 21.08], [-13.79, 5.19, 22.06], [-12.32, 2.4, 22.38], [-13.77, 2.44, 23.33], [-13.8, 5.25, 23.83], [-12.34, 6.1, 24.23], [-13.75, 0.93, 24.18], [-13.79, 3.68, 24.47], [-12.31, 0.16, 24.66], [-8.78, 0.18, 46.93], [-6.97, 7.24, 46.77], [-3.34, 7.24, 46.77], [-5.15, 6.69, 46.86], [-8.78, 3.38, 45.84], [-3.69, 1.28, 45.5], [-6.61, 1.28, 45.5], [-8.78, 1.48, 45.52], [-10.24, 5.77, 45.29], [-7.32, 5.77, 45.3], [-5.15, 5.61, 45.27], [-5.15, 3.7, 45.15], [-8.78, 4.85, 44.88], [-5.15, 1.99, 44.78], [-8.78, 1.37, 43.57], [-5.15, 6.18, 43.4], [-8.78, 4.43, 43.18], [-5.15, 1.79, 43.04], [-8.78, 1.16, 41.83], [-5.15, 5.78, 41.7], [-8.78, 7.03, 41.53], [-8.78, 5.12, 41.37], [-3.72, 4.83, 41.26], [-6.58, 4.83, 41.26], [-5.15, 1.59, 41.13], [-10.2, 1.91, 41.09], [-7.35, 1.91, 41.09], [-5.15, 7.28, 40.77], [-8.78, 4.22, 39.67], [-6.96, 3.47, 39.62], [-3.34, 3.48, 39.62], [-5.15, 2.72, 39.57], [-8.78, 7.26, 38.47], [-3.72, 5.04, 38.15], [-6.57, 5.03, 38.15], [-8.78, 5.35, 38.1], [-10.21, 2.12, 37.98], [-7.35, 2.11, 37.98], [-5.15, 1.83, 37.87], [-5.15, 7.51, 37.71], [-8.78, 1.16, 37.54], [-5.15, 5.78, 37.41], [-8.78, 5.23, 36.19], [-5.15, 2.4, 36.03], [-8.77, 0.77, 35.82], [-5.15, 5.55, 35.66], [-8.78, 4.99, 34.45], [-5.15, 2.02, 34.31], [-8.78, 3.26, 34.14], [-8.78, 1.35, 33.98], [-3.72, 1.06, 33.87], [-6.58, 1.06, 33.87], [-5.15, 5.42, 33.75], [-10.2, 5.74, 33.7], [-7.35, 5.74, 33.7], [-5.15, 3.52, 33.39], [-8.78, 0.45, 32.28], [-6.96, 7.3, 32.23], [-3.34, 7.31, 32.23], [-5.15, 6.55, 32.19], [-8.78, 3.49, 31.08], [-3.59, 1.24, 30.8], [-6.51, 1.27, 30.71], [-8.49, 1.66, 30.83], [-10.28, 5.94, 30.68], [-7.29, 5.93, 30.65], [-5.18, 5.53, 30.61], [-5.07, 3.71, 30.2], [-8.79, 5.04, 30.21], [-5.01, 1.97, 29.98], [-8.71, 0.79, 29.1], [-5.14, 6.65, 28.96], [-8.8, 4.72, 28.54], [-4.82, 1.73, 28.3], [-8.78, 1.39, 27.48], [-5.35, 6.11, 27.33], [-9.32, 0.0, 26.37], [-9.69, 3.89, 25.85], [-3.9, 5.26, 26.86], [-6.49, 4.81, 27.3], [-6.48, 3.51, 25.81], [-10.04, 2.57, 27.27], [-7.31, 2.21, 27.03], [-6.28, 7.44, 26.37], [-1.52, 0.18, 46.93], [-14.22, 7.24, 46.77], [-10.59, 7.24, 46.77], [-12.41, 6.69, 46.86], [-1.53, 3.38, 45.84], [-10.94, 1.28, 45.5], [-13.87, 1.28, 45.5], [-1.52, 1.48, 45.52], [-2.99, 5.77, 45.29], [-0.06, 5.77, 45.3], [-12.41, 5.61, 45.27], [-12.41, 3.7, 45.15], [-1.52, 4.85, 44.88], [-12.4, 1.99, 44.78], [-1.52, 1.37, 43.57], [-12.41, 6.18, 43.4], [-1.52, 4.43, 43.18], [-12.4, 1.79, 43.04], [-1.52, 1.16, 41.83], [-12.41, 5.78, 41.7], [-1.52, 7.03, 41.53], [-1.52, 5.12, 41.37], [-10.97, 4.83, 41.26], [-13.84, 4.83, 41.26], [-12.4, 1.59, 41.13], [-2.95, 1.91, 41.09], [-0.09, 1.91, 41.09], [-12.4, 7.28, 40.77], [-1.52, 4.22, 39.67], [-14.22, 3.47, 39.62], [-10.59, 3.48, 39.62], [-12.4, 2.72, 39.57], [-1.52, 7.26, 38.47], [-10.98, 5.04, 38.15], [-13.83, 5.03, 38.15], [-1.52, 5.35, 38.1], [-2.95, 2.12, 37.98], [-0.09, 2.11, 37.98], [-12.4, 1.83, 37.87], [-12.41, 7.51, 37.71], [-1.52, 1.16, 37.54], [-12.41, 5.78, 37.41], [-1.52, 5.23, 36.19], [-12.41, 2.4, 36.03], [-1.52, 0.77, 35.82], [-12.4, 5.55, 35.66], [-1.52, 4.99, 34.45], [-12.41, 2.02, 34.31], [-1.52, 3.26, 34.14], [-1.52, 1.35, 33.98], [-10.97, 1.06, 33.87], [-13.84, 1.06, 33.87], [-12.4, 5.42, 33.75], [-2.95, 5.74, 33.7], [-0.09, 5.74, 33.7], [-12.4, 3.52, 33.39], [-1.52, 0.45, 32.28], [-14.22, 7.3, 32.23], [-10.59, 7.31, 32.23], [-12.4, 6.55, 32.19], [-1.52, 3.49, 31.08], [-11.23, 1.4, 30.1], [-14.05, 1.23, 30.44], [-1.53, 1.61, 30.74], [-3.0, 5.75, 30.62], [-0.14, 5.82, 30.43], [-12.42, 5.6, 30.55], [-12.66, 3.77, 30.19], [-1.58, 4.88, 29.99], [-12.72, 2.12, 29.61], [-1.86, 1.7, 28.68], [-12.28, 6.67, 28.92], [-1.66, 4.18, 28.29], [-13.01, 2.28, 27.82], [-2.06, 0.43, 27.54], [-12.26, 6.15, 27.26], [-1.88, 6.62, 28.44], [-2.33, 4.12, 26.49], [-10.84, 5.21, 26.91], [-13.66, 5.13, 27.02], [-13.33, 3.26, 26.26], [-3.53, 0.27, 26.39], [-0.66, 0.44, 26.36], [-12.31, 0.13, 26.31]], "relaxed_positions_A": [[-10.89, 7.37, 7.01], [-9.43, 3.79, 6.83], [-9.44, 6.57, 6.95], [-10.89, 1.39, 7.13], [-9.43, 2.33, 7.54], [-9.43, 5.01, 7.9], [-10.88, 5.27, 8.86], [-9.43, 2.35, 9.29], [-10.88, 2.41, 10.24], [-10.89, 5.4, 10.6], [-9.44, 6.23, 11.04], [-10.89, 1.01, 11.25], [-10.89, 3.8, 11.26], [-9.43, 0.22, 11.75], [-10.89, 3.58, 12.98], [-9.43, 7.6, 13.46], [-9.43, 2.78, 13.48], [-10.89, 5.17, 13.68], [-9.43, 6.0, 14.13], [-9.43, 1.38, 14.5], [-10.89, 1.41, 15.45], [-9.43, 6.19, 15.86], [-10.89, 6.22, 16.8], [-10.89, 1.59, 17.18], [-9.43, 2.43, 17.63], [-10.89, 4.82, 17.83], [-10.89, 0.0, 17.85], [-9.43, 4.01, 18.33], [-10.89, 7.38, 19.56], [-9.44, 3.79, 20.04], [-9.43, 6.57, 20.05], [-10.88, 1.37, 20.25], [-9.43, 2.2, 20.71], [-9.45, 5.17, 21.07], [-10.9, 5.23, 22.01], [-9.43, 2.35, 22.44], [-10.89, 2.41, 23.38], [-10.93, 5.3, 23.74], [-9.45, 6.12, 24.23], [-10.86, 0.95, 24.35], [-10.92, 3.75, 24.38], [-9.42, 0.13, 24.8], [-7.98, 7.37, 7.01], [-6.53, 3.79, 6.83], [-6.53, 6.57, 6.95], [-7.98, 1.39, 7.13], [-6.53, 2.33, 7.54], [-6.53, 5.01, 7.9], [-7.98, 5.27, 8.86], [-6.53, 2.35, 9.29], [-7.98, 2.41, 10.24], [-7.98, 5.4, 10.6], [-6.53, 6.23, 11.04], [-7.98, 1.01, 11.25], [-7.98, 3.8, 11.26], [-6.53, 0.22, 11.75], [-7.98, 3.58, 12.98], [-6.53, 7.6, 13.46], [-6.53, 2.78, 13.48], [-7.98, 5.17, 13.68], [-6.53, 6.0, 14.13], [-6.53, 1.38, 14.5], [-7.98, 1.41, 15.45], [-6.53, 6.19, 15.86], [-7.98, 6.22, 16.8], [-7.98, 1.59, 17.18], [-6.53, 2.43, 17.63], [-7.98, 4.82, 17.83], [-7.98, 0.0, 17.85], [-6.53, 4.01, 18.33], [-7.98, 7.38, 19.56], [-6.54, 3.79, 20.04], [-6.53, 6.57, 20.07], [-7.98, 1.37, 20.26], [-6.54, 2.21, 20.72], [-6.54, 5.17, 21.09], [-8.0, 5.18, 22.03], [-6.54, 2.41, 22.46], [-8.0, 2.39, 23.41], [-8.01, 5.28, 23.76], [-6.53, 6.08, 24.19], [-7.95, 0.92, 24.36], [-8.06, 3.72, 24.53], [-6.5, 0.09, 24.8], [-5.08, 7.37, 7.01], [-3.63, 3.79, 6.83], [-3.63, 6.57, 6.95], [-5.08, 1.39, 7.13], [-3.63, 2.33, 7.54], [-3.63, 5.01, 7.9], [-5.08, 5.27, 8.86], [-3.63, 2.35, 9.29], [-5.08, 2.41, 10.24], [-5.08, 5.4, 10.6], [-3.63, 6.23, 11.04], [-5.08, 1.01, 11.25], [-5.08, 3.8, 11.26], [-3.63, 0.22, 11.75], [-5.08, 3.58, 12.98], [-3.63, 7.6, 13.46], [-3.63, 2.78, 13.48], [-5.08, 5.17, 13.68], [-3.63, 6.0, 14.13], [-3.63, 1.38, 14.5], [-5.08, 1.41, 15.45], [-3.63, 6.19, 15.86], [-5.08, 6.22, 16.8], [-5.08, 1.59, 17.18], [-3.63, 2.43, 17.63], [-5.08, 4.82, 17.83], [-5.08, 0.0, 17.85], [-3.63, 4.01, 18.33], [-5.08, 7.38, 19.56], [-3.63, 3.8, 20.03], [-3.63, 6.57, 20.05], [-5.09, 1.37, 20.26], [-3.63, 2.2, 20.7], [-3.62, 5.17, 21.07], [-5.07, 5.17, 22.03], [-3.64, 2.37, 22.42], [-5.07, 2.39, 23.39], [-5.07, 5.27, 23.75], [-3.64, 6.14, 24.21], [-5.09, 0.92, 24.3], [-5.05, 3.7, 24.53], [-3.63, 0.15, 24.78], [-2.18, 7.37, 7.01], [-0.72, 3.79, 6.83], [-0.73, 6.57, 6.95], [-2.18, 1.39, 7.13], [-0.73, 2.33, 7.54], [-0.73, 5.01, 7.9], [-2.18, 5.27, 8.86], [-0.73, 2.35, 9.29], [-2.18, 2.41, 10.24], [-2.18, 5.4, 10.6], [-0.73, 6.23, 11.04], [-2.18, 1.01, 11.25], [-2.18, 3.8, 11.26], [-0.73, 0.22, 11.75], [-2.18, 3.58, 12.98], [-0.73, 7.6, 13.46], [-0.73, 2.78, 13.48], [-2.18, 5.17, 13.68], [-0.73, 6.0, 14.13], [-0.73, 1.38, 14.5], [-2.18, 1.41, 15.45], [-0.73, 6.19, 15.86], [-2.18, 6.22, 16.8], [-2.18, 1.59, 17.18], [-0.73, 2.43, 17.63], [-2.18, 4.82, 17.83], [-2.18, 0.0, 17.85], [-0.73, 4.01, 18.33], [-2.18, 7.38, 19.56], [-0.73, 3.8, 20.04], [-0.72, 6.57, 20.05], [-2.18, 1.37, 20.25], [-0.72, 2.2, 20.7], [-0.72, 5.18, 21.08], [-2.17, 5.26, 22.01], [-0.72, 2.35, 22.42], [-2.17, 2.43, 23.36], [-2.15, 5.33, 23.74], [-0.73, 6.19, 24.27], [-2.21, 0.97, 24.34], [-2.17, 3.78, 24.35], [-0.76, 0.19, 24.88], [-13.79, 7.37, 7.01], [-12.33, 3.79, 6.83], [-12.34, 6.57, 6.95], [-13.79, 1.39, 7.13], [-12.34, 2.33, 7.54], [-12.34, 5.01, 7.9], [-13.79, 5.27, 8.86], [-12.34, 2.35, 9.29], [-13.79, 2.41, 10.24], [-13.79, 5.4, 10.6], [-12.34, 6.23, 11.04], [-13.79, 1.01, 11.25], [-13.79, 3.8, 11.26], [-12.34, 0.22, 11.75], [-13.79, 3.58, 12.98], [-12.34, 7.6, 13.46], [-12.34, 2.78, 13.48], [-13.79, 5.17, 13.68], [-12.34, 6.0, 14.13], [-12.34, 1.38, 14.5], [-13.79, 1.41, 15.45], [-12.34, 6.19, 15.86], [-13.79, 6.22, 16.8], [-13.79, 1.59, 17.18], [-12.34, 2.43, 17.63], [-13.79, 4.82, 17.83], [-13.79, 0.0, 17.85], [-12.34, 4.01, 18.33], [-13.79, 7.38, 19.56], [-12.34, 3.8, 20.04], [-12.34, 6.57, 20.06], [-13.79, 1.37, 20.24], [-12.34, 2.2, 20.71], [-12.36, 5.18, 21.09], [-13.8, 5.19, 22.06], [-12.35, 2.33, 22.44], [-13.8, 2.42, 23.4], [-13.81, 5.29, 23.83], [-12.35, 6.16, 24.24], [-13.81, 0.98, 24.42], [-13.8, 3.72, 24.48], [-12.34, 0.18, 24.78], [-8.64, 0.24, 47.12], [-6.82, 7.3, 46.96], [-3.19, 7.3, 46.96], [-5.01, 6.75, 47.05], [-8.64, 3.44, 46.03], [-3.54, 1.34, 45.69], [-6.47, 1.34, 45.69], [-8.64, 1.54, 45.7], [-10.1, 5.83, 45.48], [-7.17, 5.83, 45.49], [-5.01, 5.67, 45.46], [-5.01, 3.76, 45.34], [-8.64, 4.91, 45.07], [-5.0, 2.05, 44.97], [-8.64, 1.43, 43.76], [-5.01, 6.24, 43.59], [-8.63, 4.49, 43.36], [-5.0, 1.85, 43.23], [-8.63, 1.22, 42.02], [-5.01, 5.84, 41.88], [-8.64, 7.09, 41.72], [-8.63, 5.18, 41.56], [-3.57, 4.88, 41.45], [-6.44, 4.89, 41.44], [-5.0, 1.65, 41.32], [-10.06, 1.97, 41.28], [-7.21, 1.96, 41.28], [-5.0, 7.34, 40.96], [-8.63, 4.28, 39.85], [-6.82, 3.53, 39.81], [-3.19, 3.53, 39.81], [-5.01, 2.78, 39.76], [-8.64, 7.32, 38.65], [-3.58, 5.09, 38.34], [-6.43, 5.09, 38.33], [-8.63, 5.41, 38.29], [-10.06, 2.18, 38.17], [-7.21, 2.17, 38.17], [-5.0, 1.88, 38.06], [-5.01, 7.57, 37.9], [-8.64, 1.22, 37.73], [-5.01, 5.84, 37.59], [-8.63, 5.28, 36.38], [-5.01, 2.46, 36.22], [-8.63, 0.83, 36.01], [-5.0, 5.61, 35.85], [-8.63, 5.05, 34.63], [-5.01, 2.07, 34.5], [-8.64, 3.32, 34.33], [-8.63, 1.41, 34.17], [-3.57, 1.12, 34.06], [-6.44, 1.12, 34.06], [-5.0, 5.48, 33.93], [-10.06, 5.8, 33.89], [-7.21, 5.8, 33.89], [-5.0, 3.58, 33.57], [-8.63, 0.51, 32.47], [-6.82, 7.36, 32.42], [-3.19, 7.37, 32.42], [-5.01, 6.61, 32.37], [-8.64, 3.55, 31.27], [-3.57, 1.54, 31.18], [-6.34, 1.37, 30.69], [-8.4, 1.71, 30.95], [-10.12, 6.02, 30.86], [-7.16, 6.0, 30.85], [-5.0, 5.65, 30.72], [-4.96, 3.81, 30.13], [-8.65, 5.11, 30.4], [-4.82, 2.07, 30.08], [-8.59, 0.83, 29.22], [-5.17, 6.67, 29.03], [-8.67, 4.79, 28.73], [-4.19, 1.59, 28.45], [-8.64, 1.39, 27.57], [-5.25, 6.16, 27.38], [-9.25, 0.04, 26.46], [-9.75, 3.89, 25.89], [-3.84, 5.13, 27.09], [-6.45, 4.92, 27.24], [-6.56, 3.55, 25.84], [-9.88, 2.6, 27.36], [-7.15, 2.21, 27.16], [-6.3, 7.45, 26.42], [-1.38, 0.24, 47.12], [-14.08, 7.3, 46.96], [-10.45, 7.3, 46.96], [-12.26, 6.75, 47.05], [-1.38, 3.44, 46.03], [-10.8, 1.34, 45.69], [-13.72, 1.34, 45.69], [-1.38, 1.54, 45.7], [-2.84, 5.83, 45.48], [0.08, 5.83, 45.49], [-12.27, 5.67, 45.46], [-12.26, 3.76, 45.34], [-1.38, 4.91, 45.07], [-12.26, 2.05, 44.97], [-1.38, 1.43, 43.76], [-12.26, 6.24, 43.59], [-1.38, 4.49, 43.36], [-12.26, 1.85, 43.23], [-1.38, 1.22, 42.02], [-12.26, 5.84, 41.88], [-1.38, 7.09, 41.72], [-1.38, 5.18, 41.56], [-10.83, 4.88, 41.45], [-13.7, 4.89, 41.44], [-12.26, 1.65, 41.32], [-2.8, 1.97, 41.28], [0.05, 1.96, 41.28], [-12.26, 7.34, 40.96], [-1.38, 4.28, 39.85], [-14.08, 3.53, 39.81], [-10.45, 3.53, 39.81], [-12.26, 2.78, 39.76], [-1.38, 7.32, 38.65], [-10.84, 5.09, 38.34], [-13.69, 5.09, 38.33], [-1.38, 5.41, 38.29], [-2.81, 2.18, 38.17], [0.05, 2.17, 38.17], [-12.26, 1.88, 38.06], [-12.26, 7.57, 37.9], [-1.38, 1.22, 37.73], [-12.26, 5.84, 37.59], [-1.38, 5.28, 36.38], [-12.27, 2.46, 36.22], [-1.38, 0.83, 36.01], [-12.26, 5.61, 35.85], [-1.38, 5.05, 34.63], [-12.26, 2.07, 34.5], [-1.38, 3.32, 34.33], [-1.38, 1.41, 34.17], [-10.83, 1.12, 34.06], [-13.7, 1.12, 34.06], [-12.26, 5.48, 33.93], [-2.8, 5.8, 33.89], [0.05, 5.8, 33.89], [-12.26, 3.58, 33.57], [-1.38, 0.51, 32.47], [-14.08, 7.36, 32.42], [-10.45, 7.37, 32.42], [-12.26, 6.61, 32.37], [-1.38, 3.55, 31.27], [-11.1, 1.55, 30.02], [-13.85, 1.38, 30.63], [-1.31, 1.68, 30.93], [-2.92, 6.01, 30.82], [0.05, 6.06, 30.84], [-12.32, 5.71, 30.71], [-12.56, 3.91, 30.18], [-1.41, 5.11, 30.39], [-12.63, 2.24, 29.63], [-2.16, 2.66, 27.08], [-12.17, 6.69, 29.05], [-1.4, 4.8, 28.72], [-13.09, 2.33, 27.87], [-2.35, 1.03, 27.56], [-12.18, 6.14, 27.4], [-1.73, 8.37, 29.15], [-3.31, 3.82, 25.84], [-10.74, 5.24, 26.99], [-13.56, 5.12, 27.13], [-13.53, 3.31, 26.31], [-3.66, 0.04, 26.46], [-0.97, 0.22, 26.54], [-12.29, 0.1, 26.43]], "largest_force_eV_per_A": 0.057}, "notes_on_the_results": {"warnings": ["The slab of Si₃N₄ carries a field, by which its levels are put 0.28 eV higher at the interface than in its middle. The values are less sure for that.", "Alone, the slab of Si₃N₄ has states deep in its gap, as a face that isn't fully reconstructed does. Its bare levels, the dipole and the work may therefore be far from a real surface's, and so may the line-up where the crystals hardly bond.", "The joined cell has rearranged, moving an atom of Zn in Zn₃Mo₂O₉ by 2.6 Å, and another search could end elsewhere.", "The crystals have begun to react or mix, and the values include that. These atoms have lost at least half of their shortest bonds to their own crystal, and are bonded to the other: 3 O of Zn₃Mo₂O₉ (from Zn to Si)."]}, "run_times": ["structure search with the learned potential PET-MAD and D3 (378 atoms): 2,235 s on 16 vCPUs (AMD EPYC).", "r²SCAN+rVV10 potentials and edges of a bulk crystal in our DFT code, 2 runs (14 to 28 atoms): 7 to 9 s each on 16 vCPUs (AMD EPYC).", "HSE06 band edges of a bulk crystal in our DFT code (14 atoms): 12 s on 16 vCPUs (AMD EPYC).", "HSE06 band edges of a bulk crystal in our DFT code (28 atoms): 12 s on 60 vCPUs (AMD EPYC).", "r²SCAN+rVV10 relaxation of a slab in our DFT code, 8 runs (168 to 378 atoms): 281 to 3,965 s each on 16 vCPUs (Intel Xeon).", "r²SCAN+rVV10 single point of a slab in our DFT code, 3 runs (378 atoms): 400 to 444 s each on 60 vCPUs (Intel Xeon).", "r²SCAN+rVV10 single point of a slab in our DFT code, 4 runs (168 to 210 atoms): 118 to 318 s each on 16 vCPUs (AMD EPYC, Intel Xeon)."]}